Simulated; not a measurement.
{"series": "Pt clusters on monolayer MoSe₂", "what_changes": "the number of atoms", "about": "These values are gathered from the members' own records, and the series may have further members that aren't given here. A pair of members is compared in the methods that have both. The methods disagree on it if two put it in opposite orders, each by more than any stated margin, and it's otherwise too close to tell if one is within that margin. Signs are counted likewise. A percentage is null where the mean size is within the margin. Agreement between methods doesn't show that they're right.", "quantities": [{"quantity": "heaped less flat, for the whole cluster (positive if flat is lower), in eV", "methods_and_checks": ["Slab DFT in our DFT code, on the lowest flat and heaped clusters that a search with learned potentials and DFT found. Each semilocal method relaxed those, and any hybrid's or VASP's values are single points. A positive binding is a gain. One that breaks or much stretches a bond of the slab counts as reacted, and is used only where no other was found, or where most clusters react. A cluster is heaped if an atom sits on top of others, or stands over 1.2 Å above one and clearly further from the slab, so an upright one counts. Any other is called flat, and can be tilted, puckered or even three-dimensional. Either may be a saddle. This method missed our own marks against measurements. In r²SCAN+rVV10, dimers' binding on metals had a median error of 47% (0.09 eV; always guessing the measured median gives 34%), too strong in 6 of 14, with the right sign in 10 of 11 changes over 0.1 eV. Lone atoms' binding, nearly all on metals, had a median error of 26% (0.53 eV; always guessing the measured median gives 15%), too strong in 21 of 26, with the right sign in 48 of 62 changes over 0.1 eV. Whether the flat cluster of six is the lower gave the observed wetting in 50 of 59 pairs, and wrongly said 'wets' in 9 and 'does not wet' in 0, while guessing that metals alone are wetted gets 50. No nitride, silica or passivated face was among these. The search can miss a form's lowest cluster, and the slab, its mesh or a sheet's cell can be too small. A search of twice the effort from another seed, on 25 random pairs whose surface mostly stays intact, ended over 0.1 eV lower for 8 of 129 structures and as much higher for 1 (by at most 1.2 eV, or 11% of that one's binding against free atoms). It found 6 forms that the first hadn't, and missed 3. With a denser mesh (and a metal one layer thicker) or a wider sheet, the binding per atom of 12 clusters of four against free atoms moved by at most 0.09 eV (2%). Heaped less flat moved by at most 0.11 eV (10% of its mean size), but for one case whose new search missed the lowest heap, by 2.0 eV."], "members": [{"member": "2 atoms", "note": "Its flat form's atoms differ in height by 0.9 Å, so that form isn't a level layer. Its own record lists doubts.", "r²SCAN+rVV10": 0.35, "PBEsol": 0.48, "rev-vdW-DF2": 0.35, "HSE06+D3(BJ)": 0.78}, {"member": "3 atoms", "note": "Its own record lists doubts.", "r²SCAN+rVV10": -0.57, "PBEsol": -0.86, "rev-vdW-DF2": -0.71}, {"member": "4 atoms", "note": "Its own record lists doubts.", "r²SCAN+rVV10": -1.45, "PBEsol": -1.34, "rev-vdW-DF2": -1.29, "HSE06+D3(BJ)": -1.41}, {"member": "5 atoms", "note": "Its own record lists doubts.", "r²SCAN+rVV10": -1.28, "PBEsol": -1.19, "rev-vdW-DF2": -1.18}, {"member": "6 atoms", "note": "Its own record lists doubts.", "r²SCAN+rVV10": -1.2, "PBEsol": -1.05, "rev-vdW-DF2": -1.01, "HSE06+D3(BJ)": -1.08}], "agreement": {"margin": 0.05, "all methods": {"on_each_member's_sign": {"agree": 5, "disagree": 0}, "on_each_pair's_order": {"agree": 10, "disagree": 0}}, "PBEsol against r²SCAN+rVV10": {"on_each_member's_sign": {"agree": 5, "disagree": 0}, "on_each_pair's_order": {"agree": 10, "disagree": 0}, "mean_difference": 0.038, "mean_absolute_difference_as_percent_of_the_mean_size": 15.9, "mean_absolute_difference_in_changes_between_members_as_percent_of_their_mean_size": 21.3}, "rev-vdW-DF2 against r²SCAN+rVV10": {"on_each_member's_sign": {"agree": 5, "disagree": 0}, "on_each_pair's_order": {"agree": 10, "disagree": 0}, "mean_difference": 0.062, "mean_absolute_difference_as_percent_of_the_mean_size": 12.2, "mean_absolute_difference_in_changes_between_members_as_percent_of_their_mean_size": 19.0}, "HSE06+D3(BJ) against r²SCAN+rVV10": {"on_each_member's_sign": {"agree": 3, "disagree": 0}, "on_each_pair's_order": {"agree": 3, "disagree": 0}, "mean_difference": 0.197, "mean_absolute_difference_as_percent_of_the_mean_size": 19.7, "mean_absolute_difference_in_changes_between_members_as_percent_of_their_mean_size": 21.7}}}, {"quantity": "binding of the last atom, against a lone adatom, in eV", "methods_and_checks": ["Slab DFT in our DFT code, on the lowest flat and heaped clusters that a search with learned potentials and DFT found. Each semilocal method relaxed those, and any hybrid's or VASP's values are single points. A positive binding is a gain. One that breaks or much stretches a bond of the slab counts as reacted, and is used only where no other was found, or where most clusters react. A cluster is heaped if an atom sits on top of others, or stands over 1.2 Å above one and clearly further from the slab, so an upright one counts. Any other is called flat, and can be tilted, puckered or even three-dimensional. Either may be a saddle. This method missed our own marks against measurements. In r²SCAN+rVV10, dimers' binding on metals had a median error of 47% (0.09 eV; always guessing the measured median gives 34%), too strong in 6 of 14, with the right sign in 10 of 11 changes over 0.1 eV. Lone atoms' binding, nearly all on metals, had a median error of 26% (0.53 eV; always guessing the measured median gives 15%), too strong in 21 of 26, with the right sign in 48 of 62 changes over 0.1 eV. Whether the flat cluster of six is the lower gave the observed wetting in 50 of 59 pairs, and wrongly said 'wets' in 9 and 'does not wet' in 0, while guessing that metals alone are wetted gets 50. No nitride, silica or passivated face was among these. The search can miss a form's lowest cluster, and the slab, its mesh or a sheet's cell can be too small. A search of twice the effort from another seed, on 25 random pairs whose surface mostly stays intact, ended over 0.1 eV lower for 8 of 129 structures and as much higher for 1 (by at most 1.2 eV, or 11% of that one's binding against free atoms). It found 6 forms that the first hadn't, and missed 3. With a denser mesh (and a metal one layer thicker) or a wider sheet, the binding per atom of 12 clusters of four against free atoms moved by at most 0.09 eV (2%). Heaped less flat moved by at most 0.11 eV (10% of its mean size), but for one case whose new search missed the lowest heap, by 2.0 eV."], "members": [{"member": "2 atoms", "note": "Its flat form's atoms differ in height by 0.9 Å, so that form isn't a level layer. Its own record lists doubts.", "r²SCAN+rVV10": 0.24, "PBEsol": 0.09, "rev-vdW-DF2": 0.27, "HSE06+D3(BJ)": 0.09}, {"member": "3 atoms", "note": "Its own record lists doubts.", "r²SCAN+rVV10": 1.45, "PBEsol": 1.37, "rev-vdW-DF2": 1.47}, {"member": "4 atoms", "note": "Its own record lists doubts.", "r²SCAN+rVV10": 1.93, "PBEsol": 1.47, "rev-vdW-DF2": 1.69}, {"member": "5 atoms", "note": "Its own record lists doubts.", "r²SCAN+rVV10": 1.17, "PBEsol": 1.14, "rev-vdW-DF2": 1.21}, {"member": "6 atoms", "note": "Its own record lists doubts.", "r²SCAN+rVV10": 1.73, "PBEsol": 1.52, "rev-vdW-DF2": 1.6}], "agreement": {"margin": 0.05, "all methods": {"on_each_member's_sign": {"agree": 5, "disagree": 0}, "on_each_pair's_order": {"agree": 9, "disagree": 0, "too_close_to_tell": 1}}, "PBEsol against r²SCAN+rVV10": {"on_each_member's_sign": {"agree": 5, "disagree": 0}, "on_each_pair's_order": {"agree": 9, "disagree": 0, "too_close_to_tell": 1}, "mean_difference": -0.186, "mean_absolute_difference_as_percent_of_the_mean_size": 14.3, "mean_absolute_difference_in_changes_between_members_as_percent_of_their_mean_size": 25.1}, "rev-vdW-DF2 against r²SCAN+rVV10": {"on_each_member's_sign": {"agree": 5, "disagree": 0}, "on_each_pair's_order": {"agree": 10, "disagree": 0}, "mean_difference": -0.056, "mean_absolute_difference_as_percent_of_the_mean_size": 7.1, "mean_absolute_difference_in_changes_between_members_as_percent_of_their_mean_size": 18.3}}}, {"quantity": "energy per atom over the bulk metal, in eV", "methods_and_checks": ["Slab DFT in our DFT code, on the lowest flat and heaped clusters that a search with learned potentials and DFT found. Each semilocal method relaxed those, and any hybrid's or VASP's values are single points. A positive binding is a gain. One that breaks or much stretches a bond of the slab counts as reacted, and is used only where no other was found, or where most clusters react. A cluster is heaped if an atom sits on top of others, or stands over 1.2 Å above one and clearly further from the slab, so an upright one counts. Any other is called flat, and can be tilted, puckered or even three-dimensional. Either may be a saddle. This method missed our own marks against measurements. In r²SCAN+rVV10, dimers' binding on metals had a median error of 47% (0.09 eV; always guessing the measured median gives 34%), too strong in 6 of 14, with the right sign in 10 of 11 changes over 0.1 eV. Lone atoms' binding, nearly all on metals, had a median error of 26% (0.53 eV; always guessing the measured median gives 15%), too strong in 21 of 26, with the right sign in 48 of 62 changes over 0.1 eV. Whether the flat cluster of six is the lower gave the observed wetting in 50 of 59 pairs, and wrongly said 'wets' in 9 and 'does not wet' in 0, while guessing that metals alone are wetted gets 50. No nitride, silica or passivated face was among these. The search can miss a form's lowest cluster, and the slab, its mesh or a sheet's cell can be too small. A search of twice the effort from another seed, on 25 random pairs whose surface mostly stays intact, ended over 0.1 eV lower for 8 of 129 structures and as much higher for 1 (by at most 1.2 eV, or 11% of that one's binding against free atoms). It found 6 forms that the first hadn't, and missed 3. With a denser mesh (and a metal one layer thicker) or a wider sheet, the binding per atom of 12 clusters of four against free atoms moved by at most 0.09 eV (2%). Heaped less flat moved by at most 0.11 eV (10% of its mean size), but for one case whose new search missed the lowest heap, by 2.0 eV."], "members": [{"member": "2 atoms", "note": "Its flat form's atoms differ in height by 0.9 Å, so that form isn't a level layer. Its own record lists doubts.", "r²SCAN+rVV10": 3.02, "PBEsol": 2.94, "rev-vdW-DF2": 2.83}, {"member": "3 atoms", "note": "Its own record lists doubts.", "r²SCAN+rVV10": 2.58, "PBEsol": 2.49, "rev-vdW-DF2": 2.38}, {"member": "4 atoms", "note": "Its own record lists doubts.", "r²SCAN+rVV10": 2.24, "PBEsol": 2.25, "rev-vdW-DF2": 2.11}, {"member": "5 atoms", "note": "Its own record lists doubts.", "r²SCAN+rVV10": 2.18, "PBEsol": 2.17, "rev-vdW-DF2": 2.04}, {"member": "6 atoms", "note": "Its own record lists doubts.", "r²SCAN+rVV10": 2.05, "PBEsol": 2.05, "rev-vdW-DF2": 1.92}], "agreement": {"margin": 0.04, "all methods": {"on_each_member's_sign": {"agree": 5, "disagree": 0}, "on_each_pair's_order": {"agree": 10, "disagree": 0}}, "PBEsol against r²SCAN+rVV10": {"on_each_member's_sign": {"agree": 5, "disagree": 0}, "on_each_pair's_order": {"agree": 10, "disagree": 0}, "mean_difference": -0.034, "mean_absolute_difference_as_percent_of_the_mean_size": 1.6, "mean_absolute_difference_in_changes_between_members_as_percent_of_their_mean_size": 12.0}, "rev-vdW-DF2 against r²SCAN+rVV10": {"on_each_member's_sign": {"agree": 5, "disagree": 0}, "on_each_pair's_order": {"agree": 10, "disagree": 0}, "mean_difference": -0.158, "mean_absolute_difference_as_percent_of_the_mean_size": 6.5, "mean_absolute_difference_in_changes_between_members_as_percent_of_their_mean_size": 8.5}}}]}